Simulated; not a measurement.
{"reaction": "IrH(PF3)3 + CH3OH → IrH2(CH3O)(PF3)3", "what": "Oxidative addition in the gas: the metal inserts into the O–H bond of CH3OH.", "about": "One reaction of two uncharged molecules in the gas. The first is a precursor for atomic layer or chemical vapour deposition, a fragment of one or the product of its earlier exchanges, and the other a co-reactant, etchant, by-product or radical that it may meet. Such reactions run where doses overlap, and are only analogues of those on a surface. The reaction was listed by rule, so the same pair may react faster in another way, and its molecules may never have been made. Each is taken as a monomer, though some, such as BH3 and many of Al's, dimerise. Formulas show which atoms are joined, and no multiple bonds.", "method": {"program": "PySCF 2.15.1, in Gaussian basis sets with density fitting. Elements beyond Kr have scalar-relativistic core potentials, and lighter ones no relativity.", "search": "The learned potential OrbMol-v2 searched each molecule's shapes, conformers and spins. It sought the path from random guesses with the bonds half made, and by drawing the free molecules together, and followed each saddle down on both sides. Isomers of one complex are taken to interconvert freely.", "structures": "The lowest few forms of each molecule and the lowest path's saddles were relaxed in ωB97X-D3(BJ), in def2-TZVP with def2-SVP on C and H. So were that path's intermediates, and the reactants' complex and the deepest one where the potential binds them by over 34 kJ/mol, in one whole spin. That functional also gave the harmonic vibrations (by finite differences), the dipoles, the Mayer bond orders and the Hirshfeld charges, whose free atoms are spherical, spin-restricted Hartree–Fock ones.", "energies": "Single points on those structures in def2-TZVPD, with no counterpoise correction. ωB97M-V is the main method, and each molecule has the spin that is lowest in it. Open shells are unrestricted, and so is a singlet saddle, pair's complex or molecule with a partly filled d shell, where ωB97X-D3(BJ) finds that lower. Those states were tested for stability only in that functional, from which the others start. The d⁰ molecules of Cr, Ru and Os were tested too, unless a doubt says otherwise, but are taken as open shells only where all four functionals prefer that by 8 kJ/mol or more, since exact exchange favours it. Other singlet molecules are restricted and untested. r²SCAN has no exact exchange, and usually puts barriers too low. Spin–orbit coupling is left out, but for the levels of free O, OH and halogen atoms, which are from separate first-order PBE0 runs in our DFT code.", "thermal_terms": "Ideal gases at 1 bar, of rigid rotors with unscaled harmonic vibrations, each in one conformer. The entropy of modes under about 100 cm⁻¹ is damped by Grimme's formula. All the methods share these terms.", "rates": "Transition-state theory from the free reactants over each saddle, with Eckart's tunnelling. That is in series with their meeting, as hard spheres 5 Å across, and with the products' parting, by detailed balance with such a meeting (or for a single product, with its falling apart at kT/h). They're forward rates, in the limit of high pressure, with any complex in a steady state. An error of 10 kJ/mol changes one eightfold at 300 °C. The shared entropies' error can be tenfold too, and isn't in the spread."}, "known_errors": ["Against measurements on small molecules, ωB97M-V missed three of our five marks. Its reaction enthalpies are off by 7 kJ/mol on average (8%) in 27 cases with no transition metal, which passed, and by 20 (24%) in 14 with one, which missed. Its 16 rates of abstraction are off threefold on average, which passed. Its 12 other rates are off twentyfold, and their changes between like cases by 106%, which missed. The worst are its only two of transition metals: Ti(NMe2)4 with NH3 is ten million times too slow, for no known reason, and Fe(CO)4 with H2, which changes spin, 20,000 times too fast. Its 20 activation energies are off by 7 kJ/mol (42%), which missed. In that order CCSD(T), which lacks that Ti case, is off by 6%, 16%, elevenfold, eightfold and 21%. Four more cases have no calculated rate. Nearly all the rates are of silanes and germanes, and none is of Mo, W, Ru, Rh or Ir, nor of an exchange between centres, a silylation, an addition to an oxo or a transfer of O.", "In 47 random cases with a rate, most of them small, a separate search from other random starts gave one over ten times higher in 1 (2%), by 300,000 times, and over ten times lower in 2.", "DFT refines only the potential's lowest saddle for a stage, unless that fails. "], "caution": "Some of these results are doubtful; see the notes after them.", "molecules": {"IrH(PF3)3": {"spin": "singlet", "charges_e": ["Ir -0.23"], "dipole_D": 0.33, "symmetry_number": 1}, "CH3OH": {"spin": "singlet", "reacting_bonds": ["O–H 0.96 Å, order 0.98"], "charges_e": ["O -0.26"], "dipole_D": 1.78, "symmetry_number": 1}, "IrH2(CH3O)(PF3)3": {"spin": "triplet", "reacting_bonds": ["Ir–O 2.06 Å, order 0.63", "Ir–H 1.63 Å, order 0.77"], "charges_e": ["Ir -0.07"], "dipole_D": 2.56, "symmetry_number": 1}}, "the_parted_bond_in_the_product": "O–H 2.77 Å, order 0.03", "reaction_enthalpy_at_298_K_kJ_mol": {"ωB97M-V": 261.9, "PW6B95-D3(BJ)": 252.6, "PBE0-D3(BJ)": 243.4, "r²SCAN-D4": 209.0, "range": "52.9 kJ/mol, 22% of their mean size", "signs": "agree"}, "of_which_zero_point_kJ_mol": -9.2, "reaction_entropy_at_298_K_J_mol_K": -143.9, "ωB97M-V_reaction_free_energy_at_1_bar_kJ_mol": {"100 °C": 316.5, "200 °C": 332.0, "300 °C": 347.3, "400 °C": 362.4}, "paths": [{"whole_spin": "singlet", "tries": 128, "path": "The lowest found. A lower one may exist.", "stages": [{"saddle_between": "the reactants' complex and the product, by descents on the potential, whose saddle is like this one", "imaginary_mode_cm-1": "1387i", "enthalpy_over_the_free_reactants_at_298_K_kJ_mol": {"ωB97M-V": 88.4, "PW6B95-D3(BJ)": 99.7, "PBE0-D3(BJ)": 86.6, "r²SCAN-D4": 67.7, "range": "32.0 kJ/mol, 37% of their mean size", "signs": "agree"}, "of_which_zero_point_kJ_mol": -4.8, "entropy_at_298_K_J_mol_K": -181.7, "parting": ["O–H 1.39 Å, order 0.33"], "forming": ["Ir–O 2.15 Å, order 0.45", "Ir–H 1.67 Å, order 0.54"], "charge_on_the_first_reactants_atoms_e": 0.1, "structure_Å": "Ir 0.00 0.00 0.00; F -0.39 1.28 3.06; P 0.12 0.03 2.26; F 1.52 -0.09 2.92; F -0.62 -1.07 3.09; F 2.85 1.40 0.36; P 1.63 1.27 -0.60; F 1.38 2.79 -0.87; F 2.42 0.94 -1.89; F -1.53 2.40 -1.62; P -1.67 1.44 -0.40; F -3.08 0.87 -0.69; F -2.04 2.51 0.67; H 1.21 -1.09 0.01; C -0.90 -2.88 -0.19; H -0.77 -2.99 0.90; H -1.66 -3.60 -0.53; H 0.06 -3.14 -0.67; O -1.34 -1.59 -0.53; H -0.47 -0.87 -1.35"}], "lowest_complexes_found": [{"what": "the reactants' complex", "enthalpy_over_the_free_reactants_at_298_K_kJ_mol": {"ωB97M-V": -41.3, "PW6B95-D3(BJ)": -29.3, "PBE0-D3(BJ)": -34.2, "r²SCAN-D4": -39.5, "range": "12.0 kJ/mol, 33% of their mean size", "signs": "agree"}, "entropy_at_298_K_J_mol_K": -164.5, "parting": ["O–H 0.96 Å, order 0.95"], "forming": ["Ir–O 2.39 Å, order 0.18", "Ir–H 2.81 Å, order 0.00"], "charge_on_the_first_reactants_atoms_e": -0.18}]}, {"whole_spin": "triplet", "tries": 240, "path": "None was found, which doesn't show that the reaction is slow."}], "rates": {"whole_spin": "singlet", "caution": "Some of these results are doubtful; see the notes after them.", "°C": [100, 200, 300, 400], "log10_rate_constant_cm3_per_molecule_and_s": {"ωB97M-V": [-50.7, -42.8, -37.7, -34.0], "PW6B95-D3(BJ)": [-49.4, -41.8, -36.8, -33.3], "PBE0-D3(BJ)": [-48.1, -40.8, -36.0, -32.6], "r²SCAN-D4": [-43.3, -37.0, -32.8, -29.9], "range": [7.4, 5.8, 4.9, 4.1]}, "ωB97M-V_log10_chance_per_collision": [-41.3, -33.5, -28.4, -24.7], "ωB97M-V_limited_at_300_°C_by": "the product's own free energy, as it can't fall apart faster than kT/h, so this is only a ceiling", "ωB97M-V_tunnelling_factor_at_the_highest_saddle": [1.0, 1.0, 1.0, 1.0], "notes_on_the_results": {"caution": ["The triplet path has no rate, and may lie lower."]}}, "doubts": ["A single product has to lose its energy in collisions, so at a reactor's low pressure the rate can be far lower, or the product may fall apart in another way.", "An open 5d shell has strong spin–orbit coupling, which is left out, and can move these energies by tens of kJ/mol.", "Some of these results are doubtful; see the notes after them."], "notes_on_the_results": {"caution": ["No singlet minimum was found for IrH2(CH3O)(PF3)3. In ωB97X-D3(BJ) every such start rearranged, the best to a form at least 321 kJ/mol lower, in which a new O–P bond has formed. So the values below are for a high-lying triplet, and not for what the pair would really form."], "doubts": ["In ωB97X-D3(BJ) IrH2(CH3O)(PF3)3 has a singlet form at least 321 kJ/mol lower, in which a new O–P bond has formed, so it may not last.", "The rate is the singlet path's, which the products in their lowest spins can reach only by a change of spin. That crossing wasn't calculated, and can make it far slower, unless they can first form in that spin at little cost.", "The triplet path has no rate, and may lie lower."]}, "run_times": ["search over shapes, conformers and spins, with the learned potential OrbMol-v2, 3 runs (6 to 20 atoms): 12 to 75 s each on 4 vCPUs (AMD EPYC, Intel Xeon).", "ωB97X-D3(BJ) relaxations and vibrations, and single points in four functionals, in PySCF, 3 runs (14 to 20 atoms): 2,361 to 15,409 s each on 32 vCPUs (AMD EPYC).", "ωB97X-D3(BJ) relaxations and vibrations, and single points in four functionals, in PySCF (6 atoms): 31 s on 4 vCPUs (AMD EPYC).", "search for a reaction's path, with the learned potential OrbMol-v2, 4 runs (20 atoms): 562 to 1,876 s each on 16 vCPUs (AMD EPYC).", "ωB97X-D3(BJ) saddle search and vibrations, and single points in four functionals, in PySCF (20 atoms): 4,820 s on 32 vCPUs (AMD EPYC).", "ωB97X-D3(BJ) relaxation of a complex, its vibrations, and single points in four functionals, in PySCF (20 atoms): 4,573 s on 32 vCPUs (Intel Xeon).", "search for forms with the ligands in other places, with the learned potential OrbMol-v2 (20 atoms): 62 s on 4 vCPUs (Intel Xeon)."]}